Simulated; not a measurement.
{"material": "I4/mmm SnF₄(001) on R3m InSe(0001)", "family": "junctions of semiconductors and insulators", "design": {"substrate": "InSe R3m", "film": "SnF4", "fit": 1}, "method": "One abrupt interface between two stoichiometric slabs in vacuum, at 0 K, with the film strained to the substrate. Indices are on the axes of each space group's standard setting. Each crystal was relaxed beforehand in r²SCAN+rVV10 in VASP. The learned potential PET-MAD ranked its faces and endings, and with D3 chose the arrangement, and but for magnetic metals and some other magnets set the film's thinning and inner displacements and each slab's far face, which DFT holds as they are. r²SCAN+rVV10 in our DFT code (PAW, 480 eV, dipole correction) relaxed up to 6 Å on each side of the interface, and the same atoms of each slab alone, for up to three pairs of endings. The values are those of the pair with the highest work of separation less the cost of its two cuts, which is the potential's less what the bare slabs gain in DFT. Band edges are those of the unstrained bulk crystals in HSE06, plus any spin–orbit shift from r²SCAN in VASP, lined up by the atoms' potentials in each slab's middle, and followed to the interface along any field there.", "check_against_measurements": {"summary": "The valence offsets were compared with published measurements on 103 pairs, whatever face was measured, and the conduction offsets on 40, many of them derived from measured gaps. They were 0.91 and 0.93 eV off (root mean square). Half of the valence offsets were within 0.38 eV, but 19 missed by over 1 eV, and the worst by 3.9 eV. Sorted afterwards, those with a face that is said to be made neutral by a partly filled plane, or with a warning of a field, did no better than predicting no change, and those with a gap of over 6 eV were about 1.2 eV off. The work and the dipole are unchecked. About a fifth of the library was added after this comparison: most of its magnets, ordered alloys and semimetals, every crystal of over 24 atoms, and those with Pr, Nd or a noble gas.", "properties": {"valence offset": {"bar": "missed, with a mean error in a change of 0.92 eV, against a bar of 0.35 and 1.76 for predicting no change", "least_change_taken_as_resolved": "0.95 eV"}, "conduction offset": {"bar": "missed, with a mean error in a change of 0.70 eV, against a bar of 0.35 and 1.42 for predicting no change", "least_change_taken_as_resolved": "0.95 eV"}}}, "known_limit": "Our DFT code often warns that a k-mesh, which is shifted off Γ, lacks the crystal's symmetry. For 107 bulk crystals with that warning, the HSE06 gaps were within 0.1 eV of VASP's. Its effect on the slabs is untested.", "warnings": ["Nothing tests how far the two crystals would react in time, or whether this interface could be grown. Other faces, endings or oxygen contents can give very different values."], "caution": "Some of these results are doubtful; see the notes after them.", "substrate": {"formula": "InSe", "space_group": "R3m", "lattice_lengths_A": [4.022, 4.022, 25.297], "face": "(0001)", "cells_in_the_ending": 1, "outer_planes_before_relaxing": "Se, In at 1.3 Å", "on_the_relaxed_bare_face": "each element's outermost atom lies at a depth of 0.0 Å for Se and 1.3 Å for In", "hse06_gap_eV": 1.12, "r2scan_rvv10_gap_without_spin_orbit_coupling_eV": 0.8, "spin_orbit_coupling_included": true, "bare_ionisation_energy_eV": 5.68, "bare_electron_affinity_eV": 4.56}, "film": {"formula": "SnF4", "space_group": "I4/mmm", "lattice_lengths_A": [4.065, 4.065, 7.606], "face": "(001)", "cells_in_the_ending": 1, "outer_planes_before_relaxing": "F, SnF₂ at 1.9 Å", "on_the_relaxed_bare_face": "each element's outermost atom lies at a depth of 0.0 Å for F and 1.9 Å for Sn", "note": "The lattice lengths are the unstrained crystal's, and the bare levels the strained film's.", "hse06_gap_eV": 5.54, "r2scan_rvv10_gap_without_spin_orbit_coupling_eV": 4.07, "spin_orbit_coupling_included": true, "bare_ionisation_energy_eV": 12.41, "bare_electron_affinity_eV": 6.87}, "fit": "5 cells of SnF₄(001) on 6 of InSe(0001), with [100] along [1-210], in 84.1 Å² and 197 atoms; the film is strained by +2.8% and −1.1% in the plane and +0.1% along its normal", "values": {"valence_offset_eV": -5.43, "conduction_offset_eV": -1.01, "work_of_separation_J_per_m2": 0.16, "shortest_distance_across_A": 2.96, "interface_dipole_eV": 1.3, "alignment": "staggered (type II), with the lower conduction edge in SnF₄ and the higher valence edge in InSe"}, "standard_errors": {"valence_offset_eV": 0.2, "conduction_offset_eV": 0.2, "interface_dipole_eV": 0.2}, "definitions": {"valence_offset_eV": "The film's valence edge less the substrate's.", "conduction_offset_eV": "The film's conduction edge less the substrate's.", "work_of_separation_J_per_m2": "The energy to part the interface into two relaxed slabs, with the film still strained.", "shortest_distance_across_A": "The shortest distance between an atom of the substrate and one of the film.", "interface_dipole_eV": "How far joining raises the film's levels against the substrate's, from where a common vacuum level puts them.", "standard_errors": "Rough allowances for tied endings, a field in a slab, charge in r²SCAN's bands or a semimetal's gap on the k-mesh. They aren't statistical, and leave out the method's own error."}, "search": ["the learned potential PET-MAD, with D3's dispersion, relaxed 32 placings, and has a work of separation of 0.31 J/m² for this one", "InSe ends, before relaxing and in one cell of its face, in Se, In at 1.3 Å", "SnF₄ ends, before relaxing and in one cell of its face, in F, SnF₂ at 1.9 Å"], "other_endings": [], "bonding": "shortest distance across 2.96 Å (F–Se, the film's atom first); contacts within 1.17 times their covalent radii and 0.7 Å of both atoms' shortest: none", "structure": {"cell_A": [[4.022, 0.0, 0.0], [0.0, 20.899, 0.0], [0.0, 0.0, 57.6]], "symbols": "Se In In Se Se In In Se Se In In Se Se In In Se Se In In Se Se In In Se Se In In Se Se In In Se Se In In Se Se In In Se Se In In Se Se In In Se Se In In Se Se In In Se Se In In Se Se In In Se Se In In Se Se In In Se F Sn F F F F Sn F F F F Sn F F F F Sn F F F F Sn F F F F Sn F F F F Sn F F F F Sn F F F F Sn F F F F Sn F F F F Sn F F F F Sn F F F F Sn F F F F Sn F F F F Sn F F F F Sn F F F F Sn F F F F Sn F F F F Sn F F F F Sn F F F F Sn F F F F Sn F F F F Sn F F F F Sn F F F F Sn F F F", "substrate_atoms": 72, "positions_from_the_learned_potential_A": [[2.02, 3.49, 6.79], [0.0, 2.33, 8.07], [4.02, 2.32, 10.86], [4.02, 0.0, 12.13], [4.02, 2.32, 15.24], [2.01, 1.16, 16.51], [2.01, 1.16, 19.3], [4.02, 2.32, 20.57], [2.01, 1.16, 23.67], [4.02, 0.0, 24.96], [2.01, 3.47, 27.78], [2.01, 1.15, 29.03], [0.0, 6.97, 6.79], [2.02, 5.81, 8.07], [2.01, 5.81, 10.86], [2.01, 3.48, 12.13], [2.01, 5.81, 15.24], [0.0, 4.64, 16.51], [4.02, 4.64, 19.3], [2.01, 5.81, 20.57], [4.02, 4.64, 23.67], [2.01, 3.48, 24.96], [4.01, 6.98, 27.77], [0.0, 4.66, 29.0], [2.02, 10.46, 6.79], [0.0, 9.29, 8.07], [4.02, 9.29, 10.86], [4.02, 6.97, 12.13], [4.02, 9.29, 15.24], [2.01, 8.13, 16.51], [2.01, 8.13, 19.3], [4.02, 9.29, 20.57], [2.01, 8.13, 23.67], [4.02, 6.97, 24.96], [2.04, 10.44, 27.71], [1.99, 8.15, 29.0], [0.0, 13.94, 6.79], [2.02, 12.78, 8.07], [2.01, 12.77, 10.86], [2.01, 10.45, 12.13], [2.01, 12.77, 15.24], [0.0, 11.61, 16.51], [4.02, 11.61, 19.3], [2.01, 12.77, 20.57], [4.02, 11.61, 23.67], [2.01, 10.45, 24.94], [4.0, 13.94, 27.72], [0.03, 11.61, 28.93], [2.02, 17.42, 6.79], [0.0, 16.26, 8.07], [4.02, 16.25, 10.86], [4.02, 13.93, 12.13], [4.02, 16.25, 15.24], [2.01, 15.09, 16.51], [2.01, 15.09, 19.3], [4.02, 16.25, 20.57], [2.01, 15.09, 23.67], [4.02, 13.94, 24.94], [2.02, 17.39, 27.73], [1.99, 15.07, 28.98], [0.0, 0.01, 6.79], [2.02, 19.74, 8.07], [2.01, 19.74, 10.86], [2.01, 17.42, 12.13], [2.01, 19.74, 15.24], [0.0, 18.58, 16.51], [4.02, 18.58, 19.3], [2.01, 19.74, 20.57], [4.02, 18.58, 23.67], [2.01, 17.41, 24.94], [4.02, 20.89, 27.78], [0.02, 18.54, 28.97], [3.42, 7.19, 50.81], [3.43, 7.18, 48.93], [3.43, 5.1, 48.95], [1.42, 7.19, 48.93], [3.43, 3.01, 47.04], [1.42, 5.1, 46.9], [1.42, 5.1, 45.01], [1.42, 7.19, 45.01], [3.43, 5.1, 45.01], [1.42, 5.1, 43.11], [3.43, 7.19, 43.1], [3.43, 7.19, 41.2], [3.43, 5.1, 41.2], [1.42, 7.19, 41.2], [3.43, 3.01, 39.3], [1.42, 5.1, 39.29], [1.42, 5.1, 37.39], [1.42, 7.19, 37.39], [3.43, 5.1, 37.39], [1.43, 5.11, 35.49], [3.45, 7.18, 35.42], [3.46, 7.19, 33.54], [3.44, 5.1, 33.42], [1.45, 7.19, 33.45], [3.41, 2.97, 31.64], [3.42, 3.01, 50.81], [3.43, 3.0, 48.93], [3.43, 0.92, 48.95], [1.42, 3.01, 48.93], [3.43, 19.73, 47.04], [1.42, 0.92, 46.9], [1.42, 0.92, 45.01], [1.42, 3.01, 45.01], [3.43, 0.92, 45.01], [1.42, 0.92, 43.11], [3.43, 3.01, 43.1], [3.43, 3.01, 41.2], [3.43, 0.92, 41.2], [1.42, 3.01, 41.2], [3.43, 19.73, 39.3], [1.42, 0.92, 39.29], [1.42, 0.92, 37.39], [1.42, 3.01, 37.39], [3.43, 0.92, 37.39], [1.41, 0.92, 35.49], [3.43, 3.03, 35.42], [3.42, 3.01, 33.54], [3.42, 0.92, 33.49], [1.41, 3.01, 33.45], [3.38, 19.79, 31.68], [3.42, 19.73, 50.81], [3.43, 19.72, 48.93], [3.43, 17.64, 48.95], [1.42, 19.73, 48.93], [3.43, 15.55, 47.04], [1.42, 17.64, 46.9], [1.42, 17.64, 45.01], [1.42, 19.73, 45.01], [3.43, 17.64, 45.01], [1.42, 17.64, 43.11], [3.43, 19.73, 43.1], [3.43, 19.73, 41.2], [3.43, 17.64, 41.2], [1.42, 19.73, 41.2], [3.43, 15.55, 39.3], [1.42, 17.64, 39.29], [1.42, 17.64, 37.39], [1.42, 19.73, 37.39], [3.43, 17.64, 37.39], [1.42, 17.65, 35.49], [3.42, 19.72, 35.45], [3.4, 19.73, 33.57], [3.43, 17.65, 33.44], [1.39, 19.71, 33.47], [3.5, 15.54, 31.66], [3.42, 15.55, 50.81], [3.43, 15.54, 48.93], [3.43, 13.46, 48.95], [1.42, 15.55, 48.93], [3.43, 11.37, 47.04], [1.42, 13.46, 46.9], [1.42, 13.46, 45.01], [1.42, 15.55, 45.01], [3.43, 13.46, 45.01], [1.42, 13.46, 43.11], [3.43, 15.55, 43.1], [3.43, 15.55, 41.2], [3.43, 13.46, 41.2], [1.42, 15.55, 41.2], [3.43, 11.37, 39.3], [1.42, 13.46, 39.29], [1.42, 13.46, 37.39], [1.42, 15.55, 37.39], [3.43, 13.46, 37.39], [1.42, 13.46, 35.49], [3.46, 15.57, 35.43], [3.47, 15.55, 33.55], [3.42, 13.47, 33.49], [1.46, 15.55, 33.46], [3.31, 11.35, 31.73], [3.42, 11.37, 50.81], [3.43, 11.36, 48.93], [3.43, 9.28, 48.95], [1.42, 11.37, 48.93], [3.43, 7.19, 47.04], [1.42, 9.28, 46.9], [1.42, 9.28, 45.01], [1.42, 11.37, 45.01], [3.43, 9.28, 45.01], [1.42, 9.28, 43.11], [3.43, 11.37, 43.1], [3.43, 11.37, 41.2], [3.43, 9.28, 41.2], [1.42, 11.37, 41.2], [3.43, 7.19, 39.3], [1.42, 9.28, 39.29], [1.42, 9.28, 37.39], [1.42, 11.37, 37.39], [3.43, 9.28, 37.39], [1.42, 9.28, 35.49], [3.4, 11.37, 35.49], [3.37, 11.37, 33.62], [3.42, 9.27, 33.49], [1.36, 11.37, 33.52], [3.49, 7.19, 31.65]], "relaxed_positions_A": [[2.02, 3.49, 6.79], [0.0, 2.33, 8.07], [4.02, 2.32, 10.86], [4.02, 0.0, 12.13], [4.02, 2.32, 15.24], [2.01, 1.16, 16.51], [2.01, 1.16, 19.3], [4.02, 2.32, 20.57], [2.01, 1.16, 23.67], [4.02, 0.0, 24.95], [2.02, 3.48, 27.75], [2.01, 1.15, 29.03], [0.0, 6.97, 6.79], [2.02, 5.81, 8.07], [2.01, 5.81, 10.86], [2.01, 3.48, 12.13], [2.01, 5.81, 15.24], [0.0, 4.64, 16.51], [4.02, 4.64, 19.3], [2.01, 5.81, 20.57], [4.02, 4.64, 23.67], [2.01, 3.48, 24.95], [4.01, 6.98, 27.73], [0.01, 4.66, 29.0], [2.02, 10.46, 6.79], [0.0, 9.29, 8.07], [4.02, 9.29, 10.86], [4.02, 6.97, 12.13], [4.02, 9.29, 15.24], [2.01, 8.13, 16.51], [2.01, 8.13, 19.3], [4.02, 9.29, 20.57], [2.01, 8.13, 23.67], [4.02, 6.97, 24.94], [2.04, 10.44, 27.68], [2.0, 8.15, 28.99], [0.0, 13.94, 6.79], [2.02, 12.78, 8.07], [2.01, 12.77, 10.86], [2.01, 10.45, 12.13], [2.01, 12.77, 15.24], [0.0, 11.61, 16.51], [4.02, 11.61, 19.3], [2.01, 12.77, 20.57], [4.02, 11.61, 23.67], [2.01, 10.45, 24.92], [4.01, 13.95, 27.69], [0.03, 11.62, 28.91], [2.02, 17.42, 6.79], [0.0, 16.26, 8.07], [4.02, 16.25, 10.86], [4.02, 13.93, 12.13], [4.02, 16.25, 15.24], [2.01, 15.09, 16.51], [2.01, 15.09, 19.3], [4.02, 16.25, 20.57], [2.01, 15.09, 23.67], [4.02, 13.94, 24.92], [2.02, 17.4, 27.71], [1.99, 15.08, 28.97], [0.0, 0.01, 6.79], [2.02, 19.74, 8.07], [2.01, 19.74, 10.86], [2.01, 17.42, 12.13], [2.01, 19.74, 15.24], [0.0, 18.58, 16.51], [4.02, 18.58, 19.3], [2.01, 19.74, 20.57], [4.02, 18.58, 23.67], [2.01, 17.42, 24.93], [4.02, 20.9, 27.75], [0.02, 18.55, 28.97], [3.41, 7.19, 50.79], [3.42, 7.18, 48.92], [3.42, 5.1, 48.94], [1.41, 7.19, 48.92], [3.42, 3.01, 47.03], [1.41, 5.1, 46.89], [1.41, 5.1, 45.0], [1.41, 7.19, 45.0], [3.42, 5.1, 45.0], [1.41, 5.1, 43.1], [3.42, 7.19, 43.09], [3.42, 7.19, 41.19], [3.42, 5.1, 41.19], [1.41, 7.19, 41.19], [3.42, 3.01, 39.29], [1.41, 5.1, 39.28], [1.41, 5.1, 37.38], [1.41, 7.19, 37.38], [3.42, 5.1, 37.38], [1.41, 5.1, 35.49], [3.46, 7.17, 35.45], [3.46, 7.19, 33.57], [3.45, 5.1, 33.51], [1.45, 7.18, 33.52], [3.43, 2.97, 31.69], [3.41, 3.01, 50.79], [3.42, 3.0, 48.92], [3.42, 0.92, 48.94], [1.41, 3.01, 48.92], [3.42, 19.73, 47.03], [1.41, 0.92, 46.89], [1.41, 0.92, 45.0], [1.41, 3.01, 45.0], [3.42, 0.92, 45.0], [1.41, 0.92, 43.1], [3.42, 3.01, 43.09], [3.42, 3.01, 41.19], [3.42, 0.92, 41.19], [1.41, 3.01, 41.19], [3.42, 19.73, 39.29], [1.41, 0.92, 39.28], [1.41, 0.92, 37.38], [1.41, 3.01, 37.38], [3.42, 0.92, 37.38], [1.4, 0.92, 35.49], [3.44, 3.03, 35.46], [3.43, 3.01, 33.57], [3.43, 0.93, 33.57], [1.42, 3.03, 33.54], [3.39, 19.79, 31.71], [3.41, 19.73, 50.79], [3.42, 19.72, 48.92], [3.42, 17.64, 48.94], [1.41, 19.73, 48.92], [3.42, 15.55, 47.03], [1.41, 17.64, 46.89], [1.41, 17.64, 45.0], [1.41, 19.73, 45.0], [3.42, 17.64, 45.0], [1.41, 17.64, 43.1], [3.42, 19.73, 43.09], [3.42, 19.73, 41.19], [3.42, 17.64, 41.19], [1.41, 19.73, 41.19], [3.42, 15.55, 39.29], [1.41, 17.64, 39.28], [1.41, 17.64, 37.38], [1.41, 19.73, 37.38], [3.42, 17.64, 37.38], [1.41, 17.64, 35.49], [3.42, 19.73, 35.48], [3.41, 19.74, 33.59], [3.43, 17.65, 33.51], [1.4, 19.72, 33.55], [3.49, 15.57, 31.7], [3.41, 15.55, 50.79], [3.42, 15.54, 48.92], [3.42, 13.46, 48.94], [1.41, 15.55, 48.92], [3.42, 11.37, 47.03], [1.41, 13.46, 46.89], [1.41, 13.46, 45.0], [1.41, 15.55, 45.0], [3.42, 13.46, 45.0], [1.41, 13.46, 43.1], [3.42, 15.55, 43.09], [3.42, 15.55, 41.19], [3.42, 13.46, 41.19], [1.41, 15.55, 41.19], [3.42, 11.37, 39.29], [1.41, 13.46, 39.28], [1.41, 13.46, 37.38], [1.41, 15.55, 37.38], [3.42, 13.46, 37.38], [1.41, 13.46, 35.49], [3.44, 15.56, 35.47], [3.45, 15.56, 33.58], [3.42, 13.47, 33.56], [1.44, 15.56, 33.54], [3.34, 11.35, 31.76], [3.41, 11.37, 50.79], [3.42, 11.36, 48.92], [3.42, 9.28, 48.94], [1.41, 11.37, 48.92], [3.42, 7.19, 47.03], [1.41, 9.28, 46.89], [1.41, 9.28, 45.0], [1.41, 11.37, 45.0], [3.42, 9.28, 45.0], [1.41, 9.28, 43.1], [3.42, 11.37, 43.09], [3.42, 11.37, 41.19], [3.42, 9.28, 41.19], [1.41, 11.37, 41.19], [3.42, 7.19, 39.29], [1.41, 9.28, 39.28], [1.41, 9.28, 37.38], [1.41, 11.37, 37.38], [3.42, 9.28, 37.38], [1.4, 9.28, 35.49], [3.4, 11.37, 35.53], [3.39, 11.37, 33.64], [3.43, 9.27, 33.54], [1.37, 11.37, 33.6], [3.49, 7.19, 31.68]], "largest_force_eV_per_A": 0.098}, "notes_on_the_results": {"warnings": ["In r²SCAN's narrower gaps the two crystals' bands overlap, so charge that passes between them may make the offsets too small."]}, "run_times": ["structure search with the learned potential PET-MAD and D3 (197 atoms): 903 s on 16 vCPUs (AMD EPYC).", "r²SCAN+rVV10 potentials and edges of a bulk crystal in our DFT code, 2 runs (4 to 5 atoms): 5 to 8 s each on 16 vCPUs (AMD EPYC, Intel Xeon).", "HSE06 band edges of a bulk crystal in our DFT code, 2 runs (4 to 5 atoms): 6 to 13 s each on 16 vCPUs (AMD EPYC).", "r²SCAN+rVV10 relaxation of a slab in our DFT code, 3 runs (72 to 197 atoms): 119 to 1,430 s each on 16 vCPUs (AMD EPYC, Intel Xeon).", "r²SCAN+rVV10 single point of a slab in our DFT code (197 atoms): 486 s on 60 vCPUs (Intel Xeon).", "r²SCAN+rVV10 single point of a slab in our DFT code, 2 runs (72 to 125 atoms): 131 to 183 s each on 16 vCPUs (Intel Xeon)."]}